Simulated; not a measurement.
{"formula": "Sc3Mg3IrGe2", "space_group": "P-62m", "property": "plasma frequency and Fermi velocity", "method": {"name": "r²SCAN", "program": "The DFT code and BoltzTraP2 26.3.1", "known_error": "In our tests on 28 metals, its plasma frequencies missed the measured ones by 13% in the median and were mostly too high, most of all in the magnets Fe and FeSn, at 1.7 and 2.6 times the measured."}, "notes": ["BoltzTraP2 interpolated the bands from 126 irreducible k-points. The sums over the Fermi surface are at 300 K, without spin–orbit coupling. The plasma frequency is Drude's, unscreened. All electrons are taken to have one mean free path λ, which isn't calculated. Correlations that make electrons heavier are left out."], "values": {"plasma_frequency_eV": 2.79, "rms_fermi_velocity_1e5_m_per_s": 3.42, "resistivity_times_mean_free_path_1e-16_ohm_m2": 23.4, "lowest_plasma_frequency_eV": 2.56, "highest_plasma_frequency_eV": 3.19, "resistivity_times_mean_free_path_along_best_axis_1e-16_ohm_m2": 19.4, "resistivity_times_mean_free_path_along_worst_axis_1e-16_ohm_m2": 26.1}, "structure": {"cell": {"a": 6.957, "c": 4.093}, "sites": [["Sc", "3f", 0.4083, 0, 0], ["Mg", "3g", 0.7567, 0, 0.5], ["Ir", "1a", 0, 0, 0], ["Ge", "2d", "1/3", "2/3", 0.5]], "relaxed_in": "r²SCAN", "starting_structure": "a guess, made by putting other elements into another crystal's structure, and relaxing or resizing it with learned potentials"}, "ground_state": {"method": "r²SCAN", "program": "dft", "energy_above_hull_meV_per_atom": 0, "magnetic_order": "none"}, "notes_on_the_results": {"notes": ["The plasma frequency is 2.56 eV in the ab plane and 3.19 along c, with a root mean square of 2.79. On their own k-mesh, these sums have 0.48 states per eV and atom at the Fermi level.", "The resistivity times λ is 26.1 × 10⁻¹⁶ Ω m² in the ab plane and 19.4 along c, with a harmonic mean of 23.4."]}, "run_times": {"this_property": ["r²SCAN single point with band energies (9 atoms, 360 k-points, bands at 48 k-points): 29 s on 4 vCPUs (AMD EPYC).", "r²SCAN single point with band energies, 2 runs (9 atoms, 360 k-points): 12 s (bands at 126 k-points) and 20 s (bands at 320 k-points) on 16 vCPUs (AMD EPYC).", "BoltzTraP2, band interpolation and Boltzmann transport, 2 runs (9 atoms): 3 s (4 bands, 48 irreducible k-points) and 4 s (5 bands, 126 irreducible k-points) on 4 vCPUs (Intel Xeon).", "Together these used 11 vCPU-minutes."]}}